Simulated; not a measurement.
{"material": "P-3m1 La₂O₃(0001) on R3c Ag₃AsS₃(11-20)", "family": "junctions of semiconductors and insulators", "design": {"substrate": "Ag3AsS3", "film": "La2O3", "fit": 1}, "method": "One abrupt interface between two stoichiometric slabs in vacuum, at 0 K, with the film strained to the substrate. Indices are on the axes of each space group's standard setting. Each crystal was relaxed beforehand in r²SCAN+rVV10 in VASP. The learned potential PET-MAD ranked its faces and endings, and with D3 chose the arrangement, and but for magnetic metals and some other magnets set the film's thinning and inner displacements and each slab's far face, which DFT holds as they are. r²SCAN+rVV10 in our DFT code (PAW, 480 eV, dipole correction) relaxed up to 6 Å on each side of the interface, and the same atoms of each slab alone, for up to three pairs of endings. The values are those of the pair with the highest work of separation less the cost of its two cuts, which is the potential's less what the bare slabs gain in DFT. Band edges are those of the unstrained bulk crystals in HSE06, plus any spin–orbit shift from r²SCAN in VASP, lined up by the atoms' potentials in each slab's middle, and followed to the interface along any field there.", "check_against_measurements": {"summary": "The valence offsets were compared with published measurements on 103 pairs, whatever face was measured, and the conduction offsets on 40, many of them derived from measured gaps. They were 0.91 and 0.93 eV off (root mean square). Half of the valence offsets were within 0.38 eV, but 19 missed by over 1 eV, and the worst by 3.9 eV. Sorted afterwards, those with a face that is said to be made neutral by a partly filled plane, or with a warning of a field, did no better than predicting no change, and those with a gap of over 6 eV were about 1.2 eV off. The work and the dipole are unchecked. About a fifth of the library was added after this comparison: most of its magnets, ordered alloys and semimetals, every crystal of over 24 atoms, and those with Pr, Nd or a noble gas.", "properties": {"valence offset": {"bar": "missed, with a mean error in a change of 0.92 eV, against a bar of 0.35 and 1.76 for predicting no change", "least_change_taken_as_resolved": "0.95 eV"}, "conduction offset": {"bar": "missed, with a mean error in a change of 0.70 eV, against a bar of 0.35 and 1.42 for predicting no change", "least_change_taken_as_resolved": "0.95 eV"}}}, "warnings": ["Nothing tests how far the two crystals would react in time, or whether this interface could be grown. Other faces, endings or oxygen contents can give very different values."], "caution": "Some of these results are doubtful; see the notes after them.", "substrate": {"formula": "Ag3AsS3", "space_group": "R3c", "lattice_lengths_A": [10.714, 10.714, 8.835], "face": "(11-20)", "cells_in_the_ending": 1, "outer_planes_before_relaxing": "Ag, AgS₂ at 0.7 Å, Ag at 1.4 Å, As₂S₂ at 2.5 Å", "on_the_relaxed_bare_face": "each element's outermost atom lies at a depth of 0.0 Å for S, 0.6 Å for Ag and 1.8 Å for As", "hse06_gap_eV": 1.78, "r2scan_rvv10_gap_without_spin_orbit_coupling_eV": 1.21, "spin_orbit_coupling_included": true, "bare_ionisation_energy_eV": 5.5, "bare_electron_affinity_eV": 3.72}, "film": {"formula": "La2O3", "space_group": "P-3m1", "lattice_lengths_A": [3.924, 3.924, 6.077], "face": "(0001)", "cells_in_the_ending": 1, "outer_planes_before_relaxing": "O, La at 0.7 Å, O at 2.1 Å", "on_the_relaxed_bare_face": "each element's outermost atom lies at a depth of 0.0 Å for O and 0.6 Å for La", "note": "The lattice lengths are the unstrained crystal's, and the bare levels the strained film's.", "hse06_gap_eV": 5.27, "r2scan_rvv10_gap_without_spin_orbit_coupling_eV": 4.18, "spin_orbit_coupling_included": true, "bare_ionisation_energy_eV": 6.18, "bare_electron_affinity_eV": 0.91}, "fit": "8 cells of La₂O₃(0001) on 2 of Ag₃AsS₃(11-20), with [1-100] along [1-10-1], in 109.3 Å² and 260 atoms; the film is strained by +3.7% and −1.2% in the plane and −1.5% along its normal", "values": {"valence_offset_eV": -1.29, "conduction_offset_eV": 2.21, "work_of_separation_J_per_m2": 0.68, "shortest_distance_across_A": 2.14, "interface_dipole_eV": -0.6, "alignment": "straddling (type I), with the lower conduction edge in Ag₃AsS₃ and the higher valence edge in Ag₃AsS₃"}, "standard_errors": {}, "definitions": {"valence_offset_eV": "The film's valence edge less the substrate's.", "conduction_offset_eV": "The film's conduction edge less the substrate's.", "work_of_separation_J_per_m2": "The energy to part the interface into two relaxed slabs, with the film still strained.", "shortest_distance_across_A": "The shortest distance between an atom of the substrate and one of the film.", "interface_dipole_eV": "How far joining raises the film's levels against the substrate's, from where a common vacuum level puts them."}, "search": ["the learned potential PET-MAD, with D3's dispersion, relaxed 32 placings, and has a work of separation of 0.80 J/m² for this one", "Ag₃AsS₃ ends, before relaxing and in one cell of its face, in Ag, AgS₂ at 0.7 Å, Ag at 1.4 Å, As₂S₂ at 2.5 Å", "La₂O₃ ends, before relaxing and in one cell of its face, in O, La at 0.7 Å, O at 2.1 Å"], "other_endings": [], "bonding": "shortest distance across 2.14 Å (O–Ag, the film's atom first); contacts within 1.17 times their covalent radii and 0.7 Å of both atoms' shortest: O–Ag 2.7 per nm² at 2.14–2.26 Å, La–S 5.5 per nm² at 3.08–3.64 Å, La–Ag 0.9 per nm² at 3.32 Å", "structure": {"cell_A": [[6.851, 0.0, 0.0], [0.745, 15.954, 0.0], [0.0, 0.0, 57.6]], "symbols": "Ag Ag S S Ag S As As S Ag S S Ag Ag Ag Ag S S Ag S As As S Ag S S Ag Ag Ag Ag S S Ag S As As S Ag S S Ag Ag Ag Ag S S Ag S As As S Ag S S Ag Ag Ag Ag S S Ag S As As S Ag S S Ag Ag Ag Ag S S Ag S As As S Ag S S Ag Ag Ag Ag S S Ag S As As S Ag S S Ag Ag Ag Ag S S Ag S As As S Ag S S Ag Ag Ag Ag S S Ag S As As S Ag S S Ag Ag Ag Ag S S Ag S As As S Ag S S Ag Ag O La O La O O La O La O O La O La O O La O La O O La O La O O La O La O O La O La O O La O La O O La O La O O La O La O O La O La O O La O La O O La O La O O La O La O O La O La O O La O La O O La O La O O La O La O O La O La O O La O La O O La O La O O La O La O O La O La O O La O La O", "substrate_atoms": 140, "positions_from_the_learned_potential_A": [[5.8, 2.79, 7.46], [6.15, 5.55, 7.65], [5.82, 0.23, 7.37], [1.02, 4.06, 6.89], [0.68, 7.84, 8.61], [3.59, 2.91, 8.81], [0.3, 0.8, 9.07], [2.19, 4.74, 8.71], [5.4, 6.93, 9.43], [5.47, 3.8, 10.2], [5.69, 0.38, 10.79], [1.02, 4.21, 10.64], [3.12, 1.81, 10.97], [0.36, 6.39, 11.57], [3.53, 6.38, 11.97], [6.73, 1.6, 12.58], [4.47, 4.24, 12.64], [2.37, 0.35, 12.76], [2.18, 3.76, 13.36], [2.11, 7.0, 14.3], [5.75, 4.87, 14.42], [3.85, 0.89, 14.42], [0.21, 3.01, 14.55], [4.08, 7.75, 15.49], [4.27, 4.34, 16.08], [2.57, 0.26, 16.21], [1.77, 5.59, 16.26], [1.64, 2.39, 16.87], [5.06, 2.39, 17.33], [5.2, 5.59, 17.94], [5.99, 0.26, 17.99], [0.84, 4.34, 18.12], [0.66, 7.75, 18.71], [3.63, 3.01, 19.65], [0.42, 0.89, 19.78], [2.32, 4.87, 19.78], [5.53, 7.0, 19.91], [5.61, 3.76, 20.84], [5.8, 0.35, 21.44], [1.04, 4.24, 21.56], [3.3, 1.6, 21.62], [6.96, 6.38, 22.23], [3.53, 6.38, 22.68], [6.73, 1.6, 23.3], [4.47, 4.24, 23.35], [2.37, 0.35, 23.48], [2.18, 3.76, 24.07], [2.11, 7.0, 25.01], [5.75, 4.87, 25.14], [3.85, 0.89, 25.14], [0.21, 3.01, 25.26], [4.08, 7.75, 26.2], [4.27, 4.34, 26.8], [2.57, 0.26, 26.92], [1.77, 5.59, 26.98], [1.49, 2.37, 27.58], [5.23, 2.39, 27.99], [5.09, 5.72, 28.6], [6.02, 0.24, 28.87], [0.74, 4.38, 28.79], [0.56, 7.8, 29.44], [3.46, 2.9, 30.21], [0.44, 0.87, 30.69], [2.18, 4.79, 30.48], [5.46, 6.92, 30.7], [5.51, 3.64, 31.18], [6.0, 0.5, 32.51], [0.81, 4.09, 32.14], [3.09, 1.74, 32.25], [0.65, 6.83, 32.19], [2.74, 10.77, 7.46], [3.1, 13.53, 7.65], [2.76, 8.21, 7.37], [4.81, 12.04, 6.89], [4.48, 15.82, 8.61], [0.54, 10.89, 8.81], [4.09, 8.78, 9.07], [5.99, 12.72, 8.71], [2.35, 14.91, 9.43], [2.42, 11.77, 10.2], [2.63, 8.35, 10.79], [4.82, 12.19, 10.64], [6.92, 9.79, 10.97], [4.16, 14.37, 11.57], [7.33, 14.36, 11.97], [3.67, 9.58, 12.58], [1.41, 12.22, 12.64], [6.17, 8.33, 12.76], [5.98, 11.74, 13.36], [5.91, 14.97, 14.3], [2.69, 12.85, 14.42], [0.79, 8.86, 14.42], [4.01, 10.99, 14.55], [1.03, 15.73, 15.49], [1.22, 12.32, 16.08], [6.37, 8.23, 16.21], [5.57, 13.57, 16.26], [5.43, 10.37, 16.87], [2.01, 10.37, 17.33], [2.15, 13.57, 17.94], [2.94, 8.23, 17.99], [4.64, 12.32, 18.12], [4.45, 15.73, 18.71], [0.58, 10.99, 19.65], [4.22, 8.86, 19.78], [6.12, 12.85, 19.78], [2.48, 14.97, 19.91], [2.56, 11.74, 20.84], [2.74, 8.33, 21.44], [4.84, 12.22, 21.56], [7.1, 9.58, 21.62], [3.91, 14.36, 22.23], [7.33, 14.36, 22.68], [3.67, 9.58, 23.3], [1.41, 12.22, 23.35], [6.17, 8.33, 23.48], [5.98, 11.74, 24.07], [5.91, 14.97, 25.01], [2.69, 12.85, 25.14], [0.79, 8.86, 25.14], [4.01, 10.99, 25.26], [1.03, 15.73, 26.2], [1.22, 12.32, 26.8], [6.37, 8.23, 26.92], [5.57, 13.57, 26.98], [5.38, 10.36, 27.62], [2.17, 10.32, 27.9], [2.13, 13.67, 28.6], [2.92, 8.2, 28.84], [4.71, 12.33, 28.91], [4.37, 15.72, 29.2], [0.76, 11.07, 30.24], [4.1, 8.77, 30.71], [6.26, 12.88, 30.5], [2.5, 14.91, 30.71], [2.84, 11.89, 31.25], [2.89, 8.02, 32.47], [4.95, 12.47, 32.39], [1.07, 9.75, 32.21], [4.79, 15.05, 31.89], [1.56, 8.92, 50.71], [0.53, 10.99, 50.12], [6.09, 8.8, 48.59], [1.52, 8.75, 47.13], [7.33, 10.79, 46.47], [1.51, 8.73, 44.71], [7.33, 10.78, 44.07], [6.08, 8.75, 42.6], [1.51, 8.71, 41.14], [7.32, 10.76, 40.5], [1.6, 8.57, 38.77], [7.33, 10.64, 38.11], [6.47, 8.79, 36.71], [1.5, 8.5, 35.28], [7.24, 10.34, 34.22], [1.74, 12.91, 50.71], [0.71, 14.98, 50.12], [6.28, 12.79, 48.59], [1.7, 12.74, 47.13], [7.51, 14.78, 46.47], [1.7, 12.72, 44.71], [7.51, 14.77, 44.07], [6.27, 12.73, 42.6], [1.69, 12.7, 41.14], [7.5, 14.74, 40.5], [1.72, 12.79, 38.64], [7.5, 14.78, 38.01], [6.35, 12.05, 36.44], [1.52, 12.27, 35.08], [7.45, 14.41, 35.26], [5.07, 10.91, 50.71], [4.05, 12.98, 50.12], [2.76, 10.8, 48.59], [5.04, 10.74, 47.13], [4.0, 12.79, 46.47], [5.03, 10.73, 44.71], [4.0, 12.77, 44.07], [2.75, 10.74, 42.6], [5.03, 10.7, 41.14], [3.99, 12.75, 40.5], [4.92, 10.7, 38.7], [3.97, 12.71, 37.98], [2.34, 10.58, 36.58], [5.1, 10.56, 35.12], [3.84, 12.66, 35.33], [1.18, 0.94, 50.71], [0.15, 3.01, 50.12], [5.72, 0.83, 48.59], [1.15, 0.77, 47.13], [6.96, 2.81, 46.47], [1.14, 0.76, 44.71], [6.96, 2.8, 44.07], [5.71, 0.77, 42.6], [1.13, 0.73, 41.14], [6.95, 2.78, 40.5], [1.02, 0.78, 38.65], [6.91, 2.84, 38.02], [5.26, 0.55, 36.45], [1.04, 0.48, 35.04], [0.15, 2.61, 35.39], [5.26, 14.9, 50.71], [3.49, 1.02, 50.12], [2.94, 14.79, 48.59], [5.22, 14.73, 47.13], [3.44, 0.82, 46.47], [5.22, 14.72, 44.71], [3.44, 0.81, 44.07], [2.93, 14.73, 42.6], [5.21, 14.69, 41.14], [3.43, 0.78, 40.5], [5.26, 14.58, 38.66], [3.42, 0.82, 38.06], [3.13, 15.21, 36.55], [5.08, 14.69, 35.12], [3.2, 0.69, 34.1], [1.37, 4.93, 50.71], [0.34, 7.0, 50.12], [5.9, 4.81, 48.59], [1.33, 4.76, 47.13], [7.14, 6.8, 46.47], [1.33, 4.74, 44.71], [7.14, 6.79, 44.07], [5.89, 4.76, 42.6], [1.32, 4.72, 41.14], [7.13, 6.77, 40.5], [1.27, 4.67, 38.74], [7.1, 6.73, 38.08], [5.67, 4.93, 36.6], [1.48, 4.61, 35.06], [7.1, 6.63, 34.43], [4.7, 2.93, 50.71], [3.67, 5.01, 50.12], [2.39, 2.82, 48.59], [4.66, 2.76, 47.13], [3.62, 4.81, 46.47], [4.66, 2.75, 44.71], [3.62, 4.8, 44.07], [2.38, 2.76, 42.6], [4.65, 2.73, 41.14], [3.61, 4.77, 40.5], [4.73, 2.74, 38.77], [3.62, 4.76, 38.06], [2.84, 2.84, 36.55], [4.63, 2.58, 35.06], [3.66, 4.54, 34.21], [4.89, 6.92, 50.71], [3.86, 8.99, 50.12], [2.57, 6.81, 48.59], [4.85, 6.75, 47.13], [3.81, 8.8, 46.47], [4.85, 6.74, 44.71], [3.81, 8.79, 44.07], [2.56, 6.75, 42.6], [4.84, 6.72, 41.14], [3.8, 8.76, 40.5], [4.82, 6.76, 38.74], [3.81, 8.75, 38.03], [2.35, 6.29, 36.49], [4.83, 6.42, 34.93], [3.93, 8.52, 35.49]], "relaxed_positions_A": [[5.8, 2.79, 7.46], [6.15, 5.55, 7.65], [5.82, 0.23, 7.37], [1.02, 4.06, 6.89], [0.68, 7.84, 8.61], [3.59, 2.91, 8.81], [0.3, 0.8, 9.07], [2.19, 4.74, 8.71], [5.4, 6.93, 9.43], [5.47, 3.8, 10.2], [5.69, 0.38, 10.79], [1.02, 4.21, 10.64], [3.12, 1.81, 10.97], [0.36, 6.39, 11.57], [3.53, 6.38, 11.97], [6.73, 1.6, 12.58], [4.47, 4.24, 12.64], [2.37, 0.35, 12.76], [2.18, 3.76, 13.36], [2.11, 7.0, 14.3], [5.75, 4.87, 14.42], [3.85, 0.89, 14.42], [0.21, 3.01, 14.55], [4.08, 7.75, 15.49], [4.27, 4.34, 16.08], [2.57, 0.26, 16.21], [1.77, 5.59, 16.26], [1.64, 2.39, 16.87], [5.06, 2.39, 17.33], [5.2, 5.59, 17.94], [5.99, 0.26, 17.99], [0.84, 4.34, 18.12], [0.66, 7.75, 18.71], [3.63, 3.01, 19.65], [0.42, 0.89, 19.78], [2.32, 4.87, 19.78], [5.53, 7.0, 19.91], [5.61, 3.76, 20.84], [5.8, 0.35, 21.44], [1.04, 4.24, 21.56], [3.3, 1.6, 21.62], [6.96, 6.38, 22.23], [3.53, 6.38, 22.68], [6.73, 1.6, 23.3], [4.47, 4.24, 23.35], [2.37, 0.35, 23.48], [2.18, 3.76, 24.07], [2.11, 7.0, 25.01], [5.75, 4.87, 25.14], [3.85, 0.89, 25.14], [0.21, 3.01, 25.26], [4.08, 7.75, 26.2], [4.27, 4.34, 26.8], [2.57, 0.26, 26.92], [1.77, 5.59, 26.98], [1.47, 2.35, 27.59], [5.19, 2.42, 28.08], [5.14, 5.62, 28.66], [6.02, 0.23, 28.8], [0.76, 4.38, 28.79], [0.54, 7.8, 29.47], [3.46, 2.89, 30.26], [0.48, 0.87, 30.61], [2.22, 4.8, 30.51], [5.44, 6.94, 30.68], [5.54, 3.55, 31.23], [6.03, 0.6, 32.39], [0.84, 4.09, 32.15], [3.08, 1.7, 32.31], [0.52, 6.84, 32.28], [2.74, 10.77, 7.46], [3.1, 13.53, 7.65], [2.76, 8.21, 7.37], [4.81, 12.04, 6.89], [4.48, 15.82, 8.61], [0.54, 10.89, 8.81], [4.09, 8.78, 9.07], [5.99, 12.72, 8.71], [2.35, 14.91, 9.43], [2.42, 11.77, 10.2], [2.63, 8.35, 10.79], [4.82, 12.19, 10.64], [6.92, 9.79, 10.97], [4.16, 14.37, 11.57], [7.33, 14.36, 11.97], [3.67, 9.58, 12.58], [1.41, 12.22, 12.64], [6.17, 8.33, 12.76], [5.98, 11.74, 13.36], [5.91, 14.97, 14.3], [2.69, 12.85, 14.42], [0.79, 8.86, 14.42], [4.01, 10.99, 14.55], [1.03, 15.73, 15.49], [1.22, 12.32, 16.08], [6.37, 8.23, 16.21], [5.57, 13.57, 16.26], [5.43, 10.37, 16.87], [2.01, 10.37, 17.33], [2.15, 13.57, 17.94], [2.94, 8.23, 17.99], [4.64, 12.32, 18.12], [4.45, 15.73, 18.71], [0.58, 10.99, 19.65], [4.22, 8.86, 19.78], [6.12, 12.85, 19.78], [2.48, 14.97, 19.91], [2.56, 11.74, 20.84], [2.74, 8.33, 21.44], [4.84, 12.22, 21.56], [7.1, 9.58, 21.62], [3.91, 14.36, 22.23], [7.33, 14.36, 22.68], [3.67, 9.58, 23.3], [1.41, 12.22, 23.35], [6.17, 8.33, 23.48], [5.98, 11.74, 24.07], [5.91, 14.97, 25.01], [2.69, 12.85, 25.14], [0.79, 8.86, 25.14], [4.01, 10.99, 25.26], [1.03, 15.73, 26.2], [1.22, 12.32, 26.8], [6.37, 8.23, 26.92], [5.57, 13.57, 26.98], [5.36, 10.33, 27.62], [2.13, 10.33, 27.94], [2.15, 13.62, 28.63], [2.89, 8.19, 28.82], [4.7, 12.31, 28.86], [4.38, 15.68, 29.21], [0.72, 10.98, 30.24], [4.06, 8.77, 30.71], [6.27, 12.85, 30.45], [2.52, 14.89, 30.72], [2.84, 11.86, 31.16], [2.81, 7.99, 32.41], [4.97, 12.47, 32.27], [1.08, 9.83, 32.32], [4.83, 15.05, 31.91], [1.54, 8.92, 50.76], [0.51, 10.99, 50.17], [6.07, 8.8, 48.64], [1.5, 8.75, 47.18], [7.31, 10.79, 46.52], [1.5, 8.73, 44.76], [7.31, 10.78, 44.12], [6.06, 8.75, 42.65], [1.49, 8.71, 41.19], [7.3, 10.76, 40.55], [1.57, 8.61, 38.78], [7.3, 10.69, 38.16], [6.38, 8.84, 36.75], [1.49, 8.54, 35.34], [7.28, 10.44, 34.31], [1.72, 12.91, 50.76], [0.69, 14.98, 50.17], [6.26, 12.79, 48.64], [1.69, 12.74, 47.18], [7.5, 14.78, 46.52], [1.68, 12.72, 44.76], [7.5, 14.77, 44.12], [6.25, 12.73, 42.65], [1.67, 12.7, 41.19], [7.49, 14.75, 40.55], [1.69, 12.78, 38.71], [7.48, 14.76, 38.1], [6.23, 12.31, 36.55], [1.54, 12.38, 35.15], [7.44, 14.48, 34.95], [5.06, 10.91, 50.76], [4.03, 12.98, 50.17], [2.74, 10.8, 48.64], [5.02, 10.74, 47.18], [3.98, 12.79, 46.52], [5.01, 10.73, 44.76], [3.98, 12.77, 44.12], [2.73, 10.74, 42.65], [5.01, 10.7, 41.19], [3.97, 12.75, 40.55], [4.93, 10.71, 38.75], [3.95, 12.72, 38.09], [2.43, 10.68, 36.69], [5.07, 10.61, 35.19], [3.83, 12.6, 34.97], [1.17, 0.94, 50.76], [0.14, 3.01, 50.17], [5.7, 0.83, 48.64], [1.13, 0.77, 47.18], [6.94, 2.82, 46.52], [1.12, 0.76, 44.76], [6.94, 2.8, 44.12], [5.69, 0.77, 42.65], [1.12, 0.73, 41.19], [6.93, 2.78, 40.55], [1.03, 0.76, 38.69], [6.9, 2.81, 38.07], [5.33, 0.53, 36.54], [1.03, 0.49, 35.11], [0.1, 2.62, 35.29], [5.24, 14.9, 50.76], [3.47, 1.02, 50.17], [2.93, 14.79, 48.64], [5.2, 14.73, 47.18], [3.42, 0.82, 46.52], [5.2, 14.72, 44.76], [3.42, 0.81, 44.12], [2.92, 14.73, 42.65], [5.19, 14.69, 41.19], [3.41, 0.79, 40.55], [5.22, 14.61, 38.74], [3.41, 0.77, 38.11], [3.07, 15.0, 36.63], [5.1, 14.6, 35.19], [3.24, 0.63, 34.15], [1.35, 4.93, 50.76], [0.32, 7.0, 50.17], [5.89, 4.81, 48.64], [1.31, 4.76, 47.18], [7.12, 6.8, 46.52], [1.31, 4.74, 44.76], [7.12, 6.79, 44.12], [5.88, 4.76, 42.65], [1.3, 4.72, 41.19], [7.11, 6.77, 40.55], [1.26, 4.67, 38.76], [7.08, 6.73, 38.14], [5.7, 4.87, 36.66], [1.42, 4.61, 35.13], [7.06, 6.66, 34.51], [4.68, 2.94, 50.76], [3.65, 5.01, 50.17], [2.37, 2.82, 48.64], [4.65, 2.76, 47.18], [3.61, 4.81, 46.52], [4.64, 2.75, 44.76], [3.61, 4.8, 44.12], [2.36, 2.76, 42.65], [4.63, 2.73, 41.19], [3.6, 4.77, 40.55], [4.7, 2.72, 38.78], [3.6, 4.74, 38.12], [2.71, 2.79, 36.61], [4.6, 2.58, 35.15], [3.64, 4.56, 34.34], [4.87, 6.92, 50.76], [3.84, 9.0, 50.17], [2.55, 6.81, 48.64], [4.83, 6.75, 47.18], [3.79, 8.8, 46.52], [4.83, 6.74, 44.76], [3.79, 8.79, 44.12], [2.54, 6.75, 42.65], [4.82, 6.72, 41.19], [3.78, 8.76, 40.55], [4.8, 6.75, 38.75], [3.8, 8.77, 38.09], [2.39, 6.35, 36.53], [4.78, 6.46, 35.07], [3.87, 8.6, 35.41]], "largest_force_eV_per_A": 0.068}, "notes_on_the_results": {"warnings": ["The joined cell has rearranged, moving an atom of Ag in Ag₃AsS₃ by 1.5 Å, and another search could end elsewhere."]}, "run_times": ["structure search with the learned potential PET-MAD and D3 (260 atoms): 596 s on 16 vCPUs (AMD EPYC).", "r²SCAN+rVV10 potentials and edges of a bulk crystal in our DFT code, 2 runs (5 to 14 atoms): 6 to 33 s each on 16 vCPUs (AMD EPYC).", "HSE06 band edges of a bulk crystal in our DFT code, 2 runs (5 to 14 atoms): 7 to 117 s each on 16 vCPUs (AMD EPYC).", "r²SCAN+rVV10 relaxation of a slab in our DFT code, 3 runs (120 to 260 atoms): 260 to 3,190 s each on 16 vCPUs (AMD EPYC, Intel Xeon).", "r²SCAN+rVV10 single point of a slab in our DFT code (260 atoms): 869 s on 60 vCPUs (Intel Xeon).", "r²SCAN+rVV10 single point of a slab in our DFT code, 2 runs (120 to 140 atoms): 172 to 353 s each on 16 vCPUs (Intel Xeon)."]}